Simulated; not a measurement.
{"property": "nucleation of a metal on a surface: a small cluster, flat against heaped", "metal": "Ta", "atoms": 2, "substrate": "bare GaN(10-10)", "series": ["Ta clusters on bare GaN(10-10), by the number of atoms", "Clusters of 2 atoms on bare GaN(10-10), by the metal", "Clusters of 2 Ta atoms, by the substrate"], "slab": "The slab was cut from the bulk crystal, with 4 bilayers and a bare, relaxed back. The lowest 2 are held. Its cell has 96 atoms.", "method": "Plane-wave PAW DFT, with a dipole correction, a 2×2 k-mesh and 0.03 eV of Gaussian smearing, from which the energies are extrapolated to none. r²SCAN+rVV10 (cutoff 510 eV) chose the structures. PBEsol (510 eV) and rev-vdW-DF2 (510 eV) relaxed those again wherever they give a value, with no wider search. All are on r²SCAN+rVV10's lattice. HSE06+D3(BJ) (510 eV) gives single points on r²SCAN+rVV10's structures. In the DFT code each final energy had a search for lower electronic states with collinear spins, which doesn't try every magnetic order. There is no spin–orbit, zero-point or thermal term, and no vibrations were calculated. The free atom is in each method's lowest state, which needn't be the real atom's.", "search": "The learned potentials PET-MAD-S v1.6.0 and PET-OMat-S v1.0.0 (with D3) and a third one relaxed 350 random, grown and altered starts, and any that split or came within 4.3 Å of its periodic image was dropped. r²SCAN+rVV10 at 450 eV on a 1×1 k-mesh shifted off Γ began to relax 14 of their low structures, and went on with 5, of which 4 had the full settings. A potential also chose some of the relaxations' steps, but every structure here ends on DFT's own forces (at most 0.06 eV/Å, or 0.08 in the other relaxed methods).", "definitions": "A cluster is heaped if an atom sits on top of others, or stands over 1.2 Å above one and clearly further from the slab, so an upright one counts. Any other is called flat, and can be tilted, puckered or even three-dimensional. Either may be a saddle. One under which a bond of the slab has parted counts apart, as reacted. Reactions, alloying and defects weren't searched for. But for their difference, the energies are of the lower of flat and heaped, and a positive binding is a gain.", "known_errors": "This method missed our own marks against measurements. In r²SCAN+rVV10, dimers' binding on metals had a median error of 47% (0.09 eV; always guessing the measured median gives 34%), too strong in 6 of 14, with the right sign in 10 of 11 changes over 0.1 eV. Lone atoms' binding, nearly all on metals, had a median error of 26% (0.53 eV; always guessing the measured median gives 15%), too strong in 21 of 26, with the right sign in 48 of 62 changes over 0.1 eV. Whether the flat cluster of six is the lower gave the observed wetting in 50 of 59 pairs, and wrongly said 'wets' in 9 and 'does not wet' in 0, while guessing that metals alone are wetted gets 50. No nitride, silica or passivated face was among these. A search of twice the effort from another seed, on 25 random pairs of this sort, ended over 0.1 eV lower for 8 of 129 structures and as much higher for 1 (by at most 1.2 eV, or 11% of that one's binding against free atoms). It found 6 forms that the first hadn't, and missed 3. With a denser mesh (and a metal one layer thicker) or a wider sheet, the binding per atom of 12 clusters of four against free atoms moved by at most 0.09 eV (2%). Heaped less flat moved by at most 0.11 eV (10% of its mean size), but for one case whose new search missed the lowest heap, by 2.0 eV.", "doubts": ["Some of these results are doubtful; see the notes after them."], "energies_eV": {"heaped less flat, for the whole cluster (positive if flat is lower)": {"r²SCAN+rVV10": 2.92, "PBEsol": 3.16, "HSE06+D3(BJ)": 2.79}, "binding per atom, against lone adatoms": {"r²SCAN+rVV10": -0.27, "PBEsol": -0.22, "rev-vdW-DF2": -0.38, "HSE06+D3(BJ)": -0.25}, "binding of the last atom, against a lone adatom": {"r²SCAN+rVV10": -0.54, "PBEsol": -0.44, "rev-vdW-DF2": -0.75, "HSE06+D3(BJ)": -0.5}, "energy per atom over the bulk metal": {"r²SCAN+rVV10": 2.46, "PBEsol": 2.62, "rev-vdW-DF2": 2.35}, "binding per atom, against free atoms": {"r²SCAN+rVV10": 5.85, "PBEsol": 6.32, "rev-vdW-DF2": 5.9, "HSE06+D3(BJ)": 5.65}}, "agreement_on_the_sign": {"heaped less flat, for the whole cluster (positive if flat is lower)": "all 3 methods agree", "binding per atom, against lone adatoms": "all 4 methods agree"}, "changes_of_form": ["In rev-vdW-DF2 the heaped cluster reacted with the surface."], "reacted_over_the_lowest_intact_in_r²SCAN+rVV10_eV": -0.62, "structures_in_r²SCAN+rVV10": {"surface_cell_ang": [[10.85, 0.0], [-4.94, 9.09]], "flat": {"shape": "a line", "raised_atoms": 0, "distances_between_neighbours_ang": [2.83], "each_atom's_nearest_in_the_slab_ang": ["N 1.99, N 2.00", "N 1.91"], "heights_over_the_clean_slab's_highest_atom_but_H_ang": [1.29, 0.89], "largest_move_of_a_slab_atom_but_H_ang": 0.68, "bader_charge_e": 2.6, "atoms'_Hirshfeld_moments_muB": [1.3, 0.4], "moment_of_the_cell_muB": 2.0, "highest_filled_and_lowest_empty_level_on_the_mesh_from_the_vacuum_eV": [-4.28, -3.9], "binding_within_the_cluster_lifted_off_and_frozen_eV": 2.39, "binding_of_that_frozen_cluster_to_the_slab_eV": 9.3, "distance_to_its_periodic_image_ang": 7.6, "atoms_from_its_middle_ang": ["Ta -0.66 1.23 0.20", "Ta 0.66 -1.23 -0.20"], "nearest_slab_atoms_ang": ["N 0.41 -0.74 -2.02", "N 0.38 2.44 -0.99", "N -2.26 1.00 -0.99", "N 0.19 -3.45 -1.05", "N 2.79 -2.05 -1.05", "Ga -1.73 -0.96 -0.82", "Ga 1.75 0.92 -0.81", "Ga 1.39 -2.56 -2.25", "Ga -1.30 2.38 -2.11"]}, "heaped": {"shape": "a line", "raised_atoms": 1, "distances_between_neighbours_ang": [2.53], "each_atom's_nearest_in_the_slab_ang": ["N 3.67", "N 1.91, N 2.09"], "heights_over_the_clean_slab's_highest_atom_but_H_ang": [3.57, 1.35], "largest_move_of_a_slab_atom_but_H_ang": 0.71, "bader_charge_e": 1.22, "atoms'_Hirshfeld_moments_muB": [2.5, 0.6], "moment_of_the_cell_muB": 4.0, "highest_filled_and_lowest_empty_level_on_the_mesh_from_the_vacuum_eV": [-4.28, -3.45], "binding_within_the_cluster_lifted_off_and_frozen_eV": 3.32, "binding_of_that_frozen_cluster_to_the_slab_eV": 5.45, "distance_to_its_periodic_image_ang": 9.5, "atoms_from_its_middle_ang": ["Ta -0.04 0.60 1.11", "Ta 0.04 -0.60 -1.11"], "nearest_slab_atoms_ang": ["N 0.98 0.44 -2.41", "N -1.54 -1.08 -2.39", "Ga 2.20 -1.64 -2.15", "Ga -0.60 0.20 -3.55", "Ga -0.62 -2.92 -2.42", "N 1.04 -2.72 -3.40"]}, "reacted": {"shape": "a line", "distances_between_neighbours_ang": [3.1], "each_atom's_nearest_in_the_slab_ang": ["N 1.92, N 1.98", "N 1.92, N 1.98"], "heights_over_the_clean_slab's_highest_atom_but_H_ang": [1.36, 1.36], "slab_bonds_parted": {"Ga–N": 3}, "largest_move_of_a_slab_atom_but_H_ang": 2.29, "bader_charge_e": 3.1, "atoms'_Hirshfeld_moments_muB": [0.0, 0.0], "moment_of_the_cell_muB": 0.0, "highest_filled_and_lowest_empty_level_on_the_mesh_from_the_vacuum_eV": [-4.88, -4.15], "distance_to_its_periodic_image_ang": 8.3, "atoms_from_its_middle_ang": ["Ta 1.36 0.74 0.00", "Ta -1.36 -0.74 0.00"], "nearest_slab_atoms_ang": ["N -0.32 0.59 0.91", "N -2.99 -1.04 -1.09", "N 2.50 1.94 -1.09", "Ga -1.80 0.10 -2.32", "Ga 0.90 1.57 -2.32", "Ga -1.86 -3.10 -1.08", "Ga 3.61 -0.12 -1.08", "Ga 0.80 -1.47 -1.41", "N -0.31 -2.77 -2.32", "N 2.49 -1.24 -2.32"]}}, "states_in_HSE06+D3(BJ)": {"flat": {"moment_of_the_cell_muB": 2.0, "highest_filled_and_lowest_empty_level_on_the_mesh_from_the_vacuum_eV": [-4.51, -3.54]}, "heaped": {"moment_of_the_cell_muB": 4.0, "highest_filled_and_lowest_empty_level_on_the_mesh_from_the_vacuum_eV": [-4.31, -3.05]}, "clean slab": {"band_edges_from_the_vacuum_on_a_2x2_mesh_through_Gamma_eV": [-6.27, -3.46]}, "D3's_part_of_heaped_less_flat_which_can_jump_with_coordination_eV": 0.26}, "lone_adatom": {"binding_against_the_free_atom_eV": {"r²SCAN+rVV10": 6.12, "PBEsol": 6.54, "rev-vdW-DF2": 6.28, "HSE06+D3(BJ)": 5.9}, "in_r²SCAN+rVV10": {"each_atom's_nearest_in_the_slab_ang": ["N 1.92, N 1.92"], "heights_over_the_clean_slab's_highest_atom_but_H_ang": [1.23], "largest_move_of_a_slab_atom_but_H_ang": 0.78, "bader_charge_e": 1.57, "atoms'_Hirshfeld_moments_muB": [0.9], "moment_of_the_cell_muB": 1.0, "highest_filled_and_lowest_empty_level_on_the_mesh_from_the_vacuum_eV": [-4.69, -3.67]}}, "free_atom's_unpaired_electrons": {"r²SCAN+rVV10": 3.0, "PBEsol": 3.0, "rev-vdW-DF2": 3.0, "HSE06+D3(BJ)": 3.0}, "bulk_metal_cohesive_energy_eV": {"r²SCAN+rVV10": 8.3, "PBEsol": 8.93, "rev-vdW-DF2": 8.26}, "clean_slab_in_r²SCAN+rVV10": {"band_edges_from_the_vacuum_on_a_2x2_mesh_through_Gamma_eV": [-5.87, -3.91]}, "notes_on_the_results": {"doubts": ["The lone adatom is only metastable. A separate search found one that stretches or opens a bond of the surface, and is more strongly bound by 1.36 eV in PBEsol (17% of its binding) and 1.48 eV in r²SCAN+rVV10 (20% of its binding).", "With 2 Ta a reacted structure lies lower in r²SCAN+rVV10, so the intact ones that the energies use are only metastable."]}, "run_times": ["relaxations with a learned potential, and not DFT, 5 runs (97 to 98 atoms): 1 to 14 s each on one shared H100.", "search for a cluster's structures on the learned potential PET-MAD-S v1.6.0, 2 runs (97 to 98 atoms): 333 to 688 s each on 8 vCPUs (AMD EPYC).", "search for a cluster's structures on the learned potential PET-OMat-S v1.0.0, 2 runs (97 to 98 atoms): 333 to 441 s each on 8 vCPUs (AMD EPYC).", "r²SCAN+rVV10 points of a first look at a cluster, in the DFT code, 12 runs (97 to 98 atoms): 134 to 776 s each on 8 vCPUs (AMD EPYC, AMD EPYC 9755, Intel Xeon).", "r²SCAN+rVV10 points of a first look at a cluster (first steps chosen on PET-MAD-S v1.6.0, corrected to them), in the DFT code, 4 runs (97 to 98 atoms): 128 to 313 s each on 8 vCPUs (AMD EPYC, AMD EPYC 9755).", "r²SCAN+rVV10 points of a first look at a cluster (first steps chosen on PET-OMat-S v1.0.0, corrected to them), in the DFT code, 4 runs (97 to 98 atoms): 134 to 629 s each on 8 vCPUs (AMD EPYC, Intel Xeon).", "r²SCAN+rVV10 points that relax a cluster (first steps chosen on PET-OMat-S v1.0.0, corrected to them), in the DFT code (98 atoms): 133 s on 8 vCPUs (AMD EPYC).", "r²SCAN+rVV10 points that relax a cluster, in the DFT code, 3 runs (98 atoms): 52 to 308 s each on 8 vCPUs (AMD EPYC, AMD EPYC 9755).", "r²SCAN+rVV10 points that relax a cluster (first steps chosen on PET-MAD-S v1.6.0, corrected to them), in the DFT code (98 atoms): 1,234 s on 8 vCPUs (Intel Xeon).", "r²SCAN+rVV10 points that relax a cluster, with the search for lower states (first steps chosen on PET-MAD-S v1.6.0, corrected to them), in the DFT code (98 atoms): 1,388 s on 16 vCPUs (AMD EPYC).", "r²SCAN+rVV10 points that relax a cluster, with the search for lower states (first steps chosen on PET-OMat-S v1.0.0, corrected to them), in the DFT code (98 atoms): 1,927 s on 16 vCPUs (AMD EPYC).", "r²SCAN+rVV10 points that relax a cluster, with the search for lower states, in the DFT code, 3 runs (97 to 98 atoms): 195 to 786 s each on 16 vCPUs (AMD EPYC, Intel Xeon).", "PBEsol points that relax a cluster, with the search for lower states (first steps chosen on PET-MAD-S v1.6.0, corrected to them), in the DFT code (98 atoms): 956 s on 16 vCPUs (Intel Xeon).", "rev-vdW-DF2 points that relax a cluster, with the search for lower states (first steps chosen on PET-MAD-S v1.6.0, corrected to them), in the DFT code (98 atoms): 1,258 s on 16 vCPUs (Intel Xeon).", "HSE06+D3(BJ) single point of a cluster on its slab, with the search for lower states, in the DFT code, 3 runs (97 to 98 atoms): 1,479 to 4,440 s each on 32 vCPUs (AMD EPYC, Intel Xeon).", "r²SCAN+rVV10 single points of a cluster lifted off its slab, with the search for lower states, in the DFT code, 2 runs (2 atoms): 324 to 647 s each on 8 vCPUs (Intel Xeon).", "PBEsol points that relax a cluster, with the search for lower states, in the DFT code, 2 runs (97 to 98 atoms): 150 to 1,535 s each on 16 vCPUs (AMD EPYC, Intel Xeon).", "rev-vdW-DF2 points that relax a cluster, with the search for lower states, in the DFT code, 4 runs (97 to 98 atoms): 182 to 2,175 s each on 16 vCPUs (AMD EPYC, AMD EPYC 9R45, Intel Xeon).", "r²SCAN+rVV10 relaxation of a clean slab (96 atoms): 117 s on 16 vCPUs (AMD EPYC).", "test of whether clusters break a slab's bonds, on the learned potential PET-MAD-S v1.6.0 (100 atoms): 239 s on 4 vCPUs (AMD EPYC).", "test of whether clusters break a slab's bonds, on the learned potential PET-OMat-S v1.0.0 (100 atoms): 191 s on 4 vCPUs (AMD EPYC).", "drawing of a cluster's random starts, 14 runs (97 to 102 atoms): 1 to 3 s each on 4 vCPUs (AMD EPYC).", "PBEsol relaxation of a clean slab, 2 runs (96 atoms): 19 to 77 s each on 16 vCPUs (AMD EPYC).", "rev-vdW-DF2 relaxation of a clean slab, 2 runs (96 atoms): 31 to 127 s each on 16 vCPUs (AMD EPYC).", "r²SCAN+rVV10 single point of a clean slab, with the search for lower states, in the DFT code (96 atoms): 79 s on 16 vCPUs (AMD EPYC).", "r²SCAN+rVV10 states of a free atom in the DFT code (1 atoms): 64 s on 8 vCPUs (AMD EPYC).", "r²SCAN+rVV10 relaxation of a bulk metal in the DFT code (1 atoms): 15 s on 8 vCPUs (AMD EPYC).", "r²SCAN+rVV10 single point of a clean slab, for its band edges, in the DFT code (96 atoms): 9 s on one H200.", "PBEsol single point of a clean slab, with the search for lower states, in the DFT code (96 atoms): 59 s on 16 vCPUs (AMD EPYC).", "PBEsol states of a free atom in the DFT code (1 atoms): 22 s on 8 vCPUs (AMD EPYC).", "PBEsol relaxation of a bulk metal in the DFT code (1 atoms): 12 s on 8 vCPUs (AMD EPYC).", "rev-vdW-DF2 single point of a clean slab, with the search for lower states, in the DFT code (96 atoms): 70 s on 16 vCPUs (AMD EPYC).", "rev-vdW-DF2 states of a free atom in the DFT code (1 atoms): 44 s on 8 vCPUs (AMD EPYC).", "rev-vdW-DF2 relaxation of a bulk metal in the DFT code (1 atoms): 13 s on 8 vCPUs (AMD EPYC).", "HSE06+D3(BJ) single point of a clean slab, with the search for lower states, in the DFT code (96 atoms): 40 s on one H100.", "HSE06+D3(BJ) states of a free atom in the DFT code (1 atoms): 63 s on 8 vCPUs (AMD EPYC).", "HSE06+D3(BJ) single point of a clean slab, for its band edges, in the DFT code (96 atoms): 11 s on one H100."]}